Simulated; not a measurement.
{"material": "R-3m Sb(0001) on R-3 Y₆WO₁₂(10-11)", "family": "metals on semiconductors and insulators", "design": {"substrate": "Y6WO12", "film": "Sb", "fit": 1}, "method": "One abrupt interface between two stoichiometric slabs in vacuum, at 0 K, with the film strained to the substrate. Indices are on the axes of each space group's standard setting. Each crystal was relaxed beforehand in r²SCAN+rVV10 in VASP. The learned potential PET-MAD ranked its faces and endings, and with D3 chose the arrangement, and but for magnetic metals and some other magnets set the film's thinning and inner displacements and each slab's far face, which DFT holds as they are. r²SCAN+rVV10 in our DFT code (PAW, 480 eV, dipole correction) relaxed up to 6 Å on each side of the interface, and the same atoms of each slab alone, for up to three pairs of endings. The values are those of the pair with the highest work of separation less the cost of its two cuts, which is the potential's less what the bare slabs gain in DFT. Band edges are those of the unstrained bulk crystals in HSE06, plus any spin–orbit shift from r²SCAN in VASP, lined up by the atoms' potentials in each slab's middle, and followed to the interface along any field there.", "check_against_measurements": {"summary": "The barriers were compared with published measurements on 249 pairs, whatever face was measured and with a pair's two barriers related by its measured gap, and were 0.45 eV off for electrons and 0.53 for holes (root mean square), with the largest misses on wide gaps. Their differences between two substrates under one metal beat predicting none, though for electrons only narrowly without the gaps of over 5 eV, but those between two metals on one substrate didn't: they were 0.44 eV off against 0.38, though 70% of those measured at 0.2 eV or more had the right sign. The works were compared with those of 62 pairs, mostly from liquid drops on ceramics or glass and then raised by 28% (the median by which the solid metals' calculated surface energies exceed their liquids' measured surface tensions), and were 0.76 J/m² too high on average, most of all on nitrides, SiC and diamond, and their differences were worse than predicting none (1.04 against 0.54 J/m²). The dipole is unchecked. Where two metals' barriers were calculated to differ by 0.65 eV or more, the measured difference was typically a third of that, so a ranking of metals is the calculation's, and may not hold in real contacts. The 25 electron barriers that were calculated at 0.6 eV or less, with 1.5 eV or more for holes, were 0.5 eV too low on average. About a fifth of the library was added after this comparison: most of its magnets, ordered alloys and semimetals, every crystal of over 24 atoms, and those with Pr, Nd or a noble gas. Eleven electron barriers with those metals, seven of them Cr's, were then 0.77 eV off, or 0.43 without Cr on BN, which was 2.2 eV too low. Three more were stopped unfinished.", "properties": {"electron barrier": {"bar": "missed, with an error in a change of substrate of 0.63 eV, against a bar of 0.40 and 1.31 for predicting no change", "least_change_taken_as_resolved": "0.65 eV"}, "hole barrier": {"bar": "missed, with an error in a change of substrate of 0.80 eV, against a bar of 0.40 and 1.71 for predicting no change", "least_change_taken_as_resolved": "0.8 eV"}}, "failed": {"a barrier's change between two metals on one substrate": "an error of 0.44 eV, against a bar of 0.40 and 0.38 for predicting no change", "work of separation": "an error in a change of 1.04 J/m², against a bar of 0.45 and 0.54 for predicting no change"}}, "known_limit": "Against measurements of liquid metals on crystals with a gap, this method's works of separation did worse than predicting no change. They are those of ideal, clean faces, and can be many times the measured ones, above all on diamond, SiC and nitrides.", "warnings": ["Nothing tests how far the two crystals would react in time, or whether this interface could be grown. Other faces, endings or oxygen contents can give very different values."], "caution": "Some of these results are doubtful; see the notes after them.", "substrate": {"formula": "Y6WO12", "space_group": "R-3", "lattice_lengths_A": [9.737, 9.737, 9.293], "face": "(10-11)", "cells_in_the_ending": 1, "outer_planes_before_relaxing": "YO₂, YO at 0.8 Å, YO at 1.7 Å, O₂ at 2.4 Å", "on_the_relaxed_bare_face": "each element's outermost atom lies at a depth of 0.0 Å for O, 0.3 Å for Y and 2.6 Å for W", "hse06_gap_eV": 4.42, "r2scan_rvv10_gap_without_spin_orbit_coupling_eV": 3.46, "spin_orbit_coupling_included": true, "bare_ionisation_energy_eV": 7.17, "bare_electron_affinity_eV": 2.76}, "film": {"formula": "Sb", "space_group": "R-3m", "lattice_lengths_A": [4.33, 4.33, 11.337], "face": "(0001)", "cells_in_the_ending": 1, "outer_planes_before_relaxing": "Sb, Sb at 1.5 Å", "note": "The lattice lengths are the unstrained crystal's, and the bare levels the strained film's.", "bare_work_function_eV": 4.04}, "fit": "8 cells of Sb(0001) on 3 of Y₆WO₁₂(10-11), with [1-210] along [10-1-2], in 122.2 Å² and 235 atoms; the film is strained by −2.6% and −3.4% in the plane and +4.1% along its normal", "values": {"electron_barrier_eV": 0.49, "hole_barrier_eV": 3.92, "work_of_separation_J_per_m2": 0.47, "shortest_distance_across_A": 2.15, "interface_dipole_eV": 0.79}, "standard_errors": {"work_of_separation_J_per_m2": 0.08, "electron_barrier_eV": 0.39, "hole_barrier_eV": 0.39, "interface_dipole_eV": 0.56, "shortest_distance_across_A": 0.05}, "definitions": {"electron_barrier_eV": "The substrate's conduction edge less the Fermi level.", "hole_barrier_eV": "The Fermi level less the substrate's valence edge.", "work_of_separation_J_per_m2": "The energy to part the interface into two relaxed slabs, with the film still strained.", "shortest_distance_across_A": "The shortest distance between an atom of the substrate and one of the film.", "interface_dipole_eV": "How far joining raises the film's levels against the substrate's, from where a common vacuum level puts them.", "standard_errors": "Rough allowances for tied endings, a field in a slab, charge in r²SCAN's bands or a semimetal's gap on the k-mesh. They aren't statistical, and leave out the method's own error."}, "search": ["the learned potential PET-MAD, with D3's dispersion, relaxed 48 placings of 3 pairs of endings, and has a work of separation of 0.62 J/m² for this one", "Y₆WO₁₂ ends, before relaxing and in one cell of its face, in YO₂, YO at 0.8 Å, YO at 1.7 Å, O₂ at 2.4 Å", "Sb ends, before relaxing and in one cell of its face, in Sb, Sb at 1.5 Å"], "other_endings": ["in the same DFT with Y₆WO₁₂ ending in YO, YO₂ at 0.7 Å, YO₂ at 1.8 Å, YO at 2.5 Å, which ranks 0.00 J/m² behind: electron barrier 1.26 eV, hole barrier 3.15 eV, dipole +1.92 eV and work of separation 0.62 J/m², with a bare ionisation energy of 5.28 eV for Y₆WO₁₂ and Sb–O nearest across (its joined cell's furthest atom, of Sb, moved 1.21 Å; less sure, for a rearranged joined cell)", "in the same DFT with Y₆WO₁₂ ending in YO, O₂ at 0.8 Å, WO at 1.2 Å, O at 1.6 Å, which ranks 0.14 J/m² behind: electron barrier 0.25 eV, hole barrier 4.17 eV, dipole +0.90 eV and work of separation 0.48 J/m², with a bare ionisation energy of 7.32 eV for Y₆WO₁₂ and Sb–O nearest across (its joined cell's furthest atom, of Sb, moved 0.86 Å; less sure, for charge in r²SCAN's own bands)", "another pair of endings ties with the first, in this ranking or in the potential's alone, so its values could have come first"], "bonding": "shortest distance across 2.15 Å (Sb–O, the film's atom first); contacts within 1.17 times their covalent radii and 0.7 Å of both atoms' shortest: Sb–O 1.6 per nm² at 2.15–2.28 Å, Sb–Y 4.9 per nm² at 3.13–3.49 Å", "structure": {"cell_A": [[5.452, 6.345, 0.0], [-13.804, 6.345, 0.0], [0.0, 0.0, 48.0]], "symbols": "O O Y Y O O Y O O W O O Y O O Y Y O O O O Y Y O O Y O O W O O Y O O Y Y O O O O Y Y O O Y O O W O O Y O O Y Y O O O O Y Y O O Y O O W O O Y O O Y Y O O O O Y Y O O Y O O W O O Y O O Y Y O O O O Y Y O O Y O O W O O Y O O Y Y O O O O Y Y O O Y O O W O O Y O O Y Y O O O O Y Y O O Y O O W O O Y O O Y Y O O O O Y Y O O Y O O W O O Y O O Y Y O O Sb Sb Sb Sb Sb Sb Sb Sb Sb Sb Sb Sb Sb Sb Sb Sb Sb Sb Sb Sb Sb Sb Sb Sb Sb Sb Sb Sb Sb Sb Sb Sb Sb Sb Sb Sb Sb Sb Sb Sb Sb Sb Sb Sb Sb Sb Sb Sb Sb Sb Sb Sb Sb Sb Sb Sb Sb Sb Sb Sb Sb Sb Sb Sb", "substrate_atoms": 171, "positions_from_the_learned_potential_A": [[-3.04, 7.25, 7.24], [-6.82, 9.05, 7.35], [-4.77, 8.25, 7.62], [-6.59, 10.91, 8.27], [-4.38, 10.49, 8.1], [-6.02, 6.66, 8.55], [-1.62, 7.76, 8.69], [-7.4, 3.82, 9.46], [-4.1, 8.56, 9.78], [-3.76, 10.49, 9.89], [-9.05, 6.0, 10.07], [-5.72, 10.81, 10.34], [-5.18, 6.79, 10.77], [-7.1, 7.88, 10.86], [-3.29, 10.33, 11.75], [-7.33, 9.86, 11.8], [-1.91, 6.52, 12.28], [-7.29, 12.02, 12.4], [-4.01, 7.17, 12.54], [-1.79, 8.49, 13.39], [-5.9, 9.98, 13.54], [-3.89, 9.14, 13.66], [-11.29, 5.78, 14.13], [-8.91, 5.35, 14.24], [-5.14, 7.76, 14.99], [-7.07, 8.94, 15.2], [-7.46, 11.28, 15.63], [-3.12, 9.65, 15.89], [-8.35, 5.22, 16.09], [-1.72, 7.13, 16.29], [-10.21, 5.51, 16.55], [-4.18, 7.85, 16.99], [-6.11, 9.02, 17.2], [-7.79, 5.09, 17.94], [-6.38, 11.01, 18.05], [-7.36, 7.65, 18.52], [-5.36, 6.8, 18.64], [-3.05, 8.3, 18.79], [-7.24, 9.61, 19.64], [-4.93, 11.1, 19.81], [-8.39, 3.89, 19.89], [-3.92, 6.91, 20.36], [-1.54, 6.42, 20.46], [-4.18, 8.88, 21.3], [-6.1, 9.98, 21.42], [-11.95, 6.0, 21.87], [-7.65, 4.43, 22.1], [-7.46, 6.28, 22.29], [-7.3, 8.28, 22.52], [-2.87, 6.63, 22.76], [-3.26, 9.02, 23.42], [-5.32, 10.09, 23.59], [-13.21, 6.31, 24.12], [-11.02, 5.84, 23.96], [-6.48, 8.52, 24.65], [-4.47, 7.79, 24.81], [-1.86, 9.57, 24.86], [-9.46, 7.25, 7.24], [0.57, 2.7, 7.35], [-11.19, 8.25, 7.62], [0.8, 4.57, 8.27], [3.01, 4.14, 8.1], [-12.44, 6.66, 8.55], [-8.04, 7.76, 8.69], [-8.37, 10.16, 9.46], [-10.52, 8.56, 9.78], [-10.18, 10.49, 9.89], [3.79, 6.0, 10.07], [1.66, 4.47, 10.34], [-11.6, 6.79, 10.77], [0.28, 1.54, 10.86], [-9.71, 10.33, 11.75], [0.05, 3.51, 11.8], [-8.33, 6.52, 12.28], [0.1, 5.68, 12.4], [-10.43, 7.17, 12.54], [-8.21, 8.49, 13.39], [1.49, 3.64, 13.54], [-10.31, 9.14, 13.66], [1.55, 5.78, 14.13], [3.92, 5.35, 14.24], [-11.56, 7.76, 14.99], [0.32, 2.59, 15.2], [-0.08, 4.93, 15.63], [-9.54, 9.65, 15.89], [-9.32, 11.57, 16.09], [-8.13, 7.13, 16.29], [2.63, 5.51, 16.55], [-10.6, 7.85, 16.99], [1.28, 2.68, 17.2], [-8.76, 11.43, 17.94], [1.01, 4.66, 18.05], [0.03, 1.3, 18.52], [-11.77, 6.8, 18.64], [-9.46, 8.3, 18.79], [0.14, 3.27, 19.64], [2.46, 4.76, 19.81], [-9.35, 10.25, 19.88], [-10.34, 6.9, 20.36], [-7.92, 6.51, 20.46], [-10.58, 8.88, 21.32], [1.29, 3.67, 21.43], [0.9, 5.97, 21.89], [-8.63, 10.8, 22.14], [5.37, 6.32, 22.33], [0.17, 1.93, 22.51], [-9.3, 6.54, 22.7], [-9.58, 9.0, 23.31], [2.16, 3.78, 23.6], [-0.45, 6.32, 24.12], [1.76, 5.87, 24.02], [1.03, 2.19, 24.61], [-10.74, 7.79, 24.67], [-8.33, 9.59, 25.11], [3.38, 7.25, 7.24], [-5.85, 2.7, 7.35], [-3.81, 1.9, 7.62], [-5.62, 4.57, 8.27], [-3.41, 4.14, 8.1], [0.4, 6.66, 8.55], [-0.66, 1.41, 8.69], [-0.98, 3.82, 9.46], [-3.13, 2.22, 9.78], [-2.8, 4.14, 9.89], [-2.63, 6.0, 10.07], [-4.76, 4.47, 10.34], [1.23, 6.79, 10.77], [-0.69, 7.88, 10.86], [-2.32, 3.99, 11.75], [-6.37, 3.51, 11.8], [4.51, 6.52, 12.28], [-6.32, 5.68, 12.4], [2.41, 7.17, 12.54], [-0.82, 2.14, 13.39], [-4.93, 3.64, 13.54], [-2.93, 2.79, 13.66], [-4.87, 5.78, 14.13], [-2.5, 5.35, 14.24], [1.27, 7.76, 14.99], [-0.65, 8.94, 15.2], [-6.49, 4.93, 15.63], [-2.15, 3.31, 15.89], [-1.93, 5.22, 16.09], [-0.75, 0.79, 16.29], [-3.79, 5.51, 16.55], [-3.22, 1.5, 16.99], [-5.14, 2.68, 17.2], [-1.37, 5.09, 17.94], [-5.41, 4.66, 18.05], [-0.94, 7.65, 18.52], [1.06, 6.8, 18.64], [-2.08, 1.95, 18.79], [-6.27, 3.27, 19.64], [-3.96, 4.75, 19.8], [-1.95, 3.91, 19.9], [2.49, 6.91, 20.37], [4.9, 6.51, 20.49], [-3.17, 2.53, 21.33], [-5.1, 3.67, 21.4], [-5.52, 6.0, 21.86], [-1.22, 4.42, 22.18], [-1.05, 6.31, 22.3], [-0.73, 8.21, 22.36], [3.56, 6.6, 22.79], [-2.22, 2.64, 23.39], [-4.24, 3.78, 23.57], [-6.82, 6.3, 24.08], [-4.61, 5.86, 23.99], [-0.07, 8.58, 24.54], [2.01, 7.81, 24.78], [-0.95, 2.8, 25.25], [1.24, 7.53, 40.76], [0.81, 5.15, 39.2], [3.1, 5.92, 36.77], [2.67, 3.54, 35.21], [0.82, 5.13, 32.86], [3.09, 5.89, 31.33], [1.37, 7.47, 29.01], [0.94, 5.17, 27.32], [-0.08, 0.39, 40.76], [-8.86, 10.7, 39.2], [-6.57, 11.47, 36.77], [-7.0, 9.09, 35.21], [-8.85, 10.68, 32.86], [-6.58, 11.49, 31.29], [-0.17, 0.43, 29.02], [-8.76, 10.66, 26.85], [-1.48, 4.36, 40.76], [-1.91, 1.97, 39.2], [0.38, 2.75, 36.77], [-0.05, 0.36, 35.21], [-1.91, 1.95, 32.86], [0.38, 2.67, 31.23], [-1.4, 4.27, 28.74], [-1.81, 1.96, 27.04], [2.65, 3.56, 40.76], [-11.59, 7.53, 39.2], [-9.29, 8.3, 36.77], [-9.72, 5.92, 35.21], [-11.58, 7.51, 32.86], [-9.28, 8.31, 31.3], [2.86, 3.57, 28.73], [-11.7, 7.43, 27.53], [-7.02, 9.11, 40.76], [-7.45, 6.73, 39.2], [-5.16, 7.51, 36.77], [-5.59, 5.12, 35.21], [-7.45, 6.71, 32.86], [-5.15, 7.51, 31.31], [-7.04, 9.22, 28.73], [-7.4, 6.7, 27.37], [-9.75, 5.94, 40.76], [-4.73, 9.91, 39.2], [-7.89, 4.33, 36.77], [-2.87, 8.3, 35.21], [-4.72, 9.88, 32.86], [-7.88, 4.32, 31.3], [-9.69, 5.9, 28.93], [-4.66, 9.97, 27.22], [-5.62, 5.15, 40.76], [-0.59, 9.11, 39.2], [-3.75, 3.54, 36.77], [1.27, 7.5, 35.21], [-0.59, 9.09, 32.86], [-3.73, 3.54, 31.31], [-5.52, 5.17, 28.93], [-0.48, 9.03, 27.58], [-2.89, 8.32, 40.76], [-3.32, 5.94, 39.2], [-1.03, 6.71, 36.77], [-1.46, 4.33, 35.21], [-3.31, 5.92, 32.86], [-0.96, 6.71, 31.25], [-2.93, 8.26, 28.77], [-3.28, 5.84, 27.23]], "relaxed_positions_A": [[-3.04, 7.25, 7.24], [-6.82, 9.05, 7.35], [-4.77, 8.25, 7.62], [-6.59, 10.91, 8.27], [-4.38, 10.49, 8.1], [-6.02, 6.66, 8.55], [-1.62, 7.76, 8.69], [-7.4, 3.82, 9.46], [-4.1, 8.56, 9.78], [-3.76, 10.49, 9.89], [-9.05, 6.0, 10.07], [-5.72, 10.81, 10.34], [-5.18, 6.79, 10.77], [-7.1, 7.88, 10.86], [-3.29, 10.33, 11.75], [-7.33, 9.86, 11.8], [-1.91, 6.52, 12.28], [-7.29, 12.02, 12.4], [-4.01, 7.17, 12.54], [-1.79, 8.49, 13.39], [-5.9, 9.98, 13.54], [-3.89, 9.14, 13.66], [-11.29, 5.78, 14.13], [-8.91, 5.35, 14.24], [-5.14, 7.76, 14.99], [-7.07, 8.94, 15.2], [-7.46, 11.28, 15.63], [-3.12, 9.65, 15.89], [-8.35, 5.22, 16.09], [-1.72, 7.13, 16.29], [-10.21, 5.51, 16.55], [-4.18, 7.85, 16.99], [-6.11, 9.02, 17.2], [-7.79, 5.09, 17.94], [-6.38, 11.01, 18.05], [-7.36, 7.65, 18.52], [-5.36, 6.8, 18.64], [-3.05, 8.3, 18.79], [-7.24, 9.61, 19.64], [-4.93, 11.1, 19.79], [-8.39, 3.89, 19.91], [-3.91, 6.91, 20.38], [-1.55, 6.41, 20.44], [-4.18, 8.89, 21.29], [-6.11, 10.0, 21.43], [-11.93, 5.99, 21.88], [-7.62, 4.43, 22.08], [-7.46, 6.28, 22.29], [-7.29, 8.27, 22.49], [-2.87, 6.6, 22.74], [-3.26, 9.03, 23.41], [-5.3, 10.09, 23.57], [-13.21, 6.31, 24.12], [-11.02, 5.83, 24.01], [-6.47, 8.52, 24.65], [-4.46, 7.79, 24.78], [-1.83, 9.64, 24.78], [-9.46, 7.25, 7.24], [0.57, 2.7, 7.35], [-11.19, 8.25, 7.62], [0.8, 4.57, 8.27], [3.01, 4.14, 8.1], [-12.44, 6.66, 8.55], [-8.04, 7.76, 8.69], [-8.37, 10.16, 9.46], [-10.52, 8.56, 9.78], [-10.18, 10.49, 9.89], [3.79, 6.0, 10.07], [1.66, 4.47, 10.34], [-11.6, 6.79, 10.77], [0.28, 1.54, 10.86], [-9.71, 10.33, 11.75], [0.05, 3.51, 11.8], [-8.33, 6.52, 12.28], [0.1, 5.68, 12.4], [-10.43, 7.17, 12.54], [-8.21, 8.49, 13.39], [1.49, 3.64, 13.54], [-10.31, 9.14, 13.66], [1.55, 5.78, 14.13], [3.92, 5.35, 14.24], [-11.56, 7.76, 14.99], [0.32, 2.59, 15.2], [-0.08, 4.93, 15.63], [-9.54, 9.65, 15.89], [-9.32, 11.57, 16.09], [-8.13, 7.13, 16.29], [2.63, 5.51, 16.55], [-10.6, 7.85, 16.99], [1.28, 2.68, 17.2], [-8.76, 11.43, 17.94], [1.01, 4.66, 18.05], [0.03, 1.3, 18.52], [-11.77, 6.8, 18.64], [-9.46, 8.3, 18.79], [0.14, 3.27, 19.64], [2.46, 4.76, 19.79], [-9.35, 10.25, 19.91], [-10.33, 6.9, 20.38], [-7.93, 6.5, 20.44], [-10.57, 8.89, 21.31], [1.29, 3.68, 21.44], [0.91, 5.97, 21.89], [-8.59, 10.8, 22.12], [5.39, 6.33, 22.33], [0.2, 1.91, 22.48], [-9.29, 6.51, 22.7], [-9.59, 9.01, 23.33], [2.16, 3.78, 23.6], [-0.46, 6.32, 24.11], [1.76, 5.86, 24.05], [1.02, 2.2, 24.65], [-10.74, 7.79, 24.66], [-8.31, 9.6, 25.06], [3.38, 7.25, 7.24], [-5.85, 2.7, 7.35], [-3.81, 1.9, 7.62], [-5.62, 4.57, 8.27], [-3.41, 4.14, 8.1], [0.4, 6.66, 8.55], [-0.66, 1.41, 8.69], [-0.98, 3.82, 9.46], [-3.13, 2.22, 9.78], [-2.8, 4.14, 9.89], [-2.63, 6.0, 10.07], [-4.76, 4.47, 10.34], [1.23, 6.79, 10.77], [-0.69, 7.88, 10.86], [-2.32, 3.99, 11.75], [-6.37, 3.51, 11.8], [4.51, 6.52, 12.28], [-6.32, 5.68, 12.4], [2.41, 7.17, 12.54], [-0.82, 2.14, 13.39], [-4.93, 3.64, 13.54], [-2.93, 2.79, 13.66], [-4.87, 5.78, 14.13], [-2.5, 5.35, 14.24], [1.27, 7.76, 14.99], [-0.65, 8.94, 15.2], [-6.49, 4.93, 15.63], [-2.15, 3.31, 15.89], [-1.93, 5.22, 16.09], [-0.75, 0.79, 16.29], [-3.79, 5.51, 16.55], [-3.22, 1.5, 16.99], [-5.14, 2.68, 17.2], [-1.37, 5.09, 17.94], [-5.41, 4.66, 18.05], [-0.94, 7.65, 18.52], [1.06, 6.8, 18.64], [-2.08, 1.95, 18.79], [-6.27, 3.27, 19.64], [-3.96, 4.75, 19.78], [-1.95, 3.91, 19.93], [2.5, 6.91, 20.38], [4.89, 6.5, 20.47], [-3.17, 2.54, 21.32], [-5.1, 3.68, 21.42], [-5.52, 6.0, 21.85], [-1.18, 4.42, 22.15], [-1.04, 6.31, 22.3], [-0.72, 8.2, 22.34], [3.57, 6.58, 22.78], [-2.22, 2.65, 23.41], [-4.24, 3.78, 23.57], [-6.82, 6.3, 24.07], [-4.62, 5.85, 24.01], [-0.07, 8.59, 24.57], [2.0, 7.81, 24.75], [-0.93, 2.86, 25.19], [1.18, 7.56, 40.82], [0.75, 5.18, 39.26], [3.04, 5.95, 36.83], [2.61, 3.57, 35.27], [0.76, 5.16, 32.92], [3.04, 5.94, 31.39], [1.43, 7.5, 29.07], [0.92, 5.21, 27.36], [-0.14, 0.42, 40.82], [-8.92, 10.73, 39.26], [-6.63, 11.51, 36.83], [-7.06, 9.12, 35.27], [-8.92, 10.71, 32.92], [-6.65, 11.53, 31.33], [-0.25, 0.3, 29.09], [-8.82, 10.72, 26.82], [-1.55, 4.39, 40.82], [-1.98, 2.01, 39.26], [0.31, 2.78, 36.83], [-0.12, 0.4, 35.27], [-1.97, 1.99, 32.92], [0.33, 2.74, 31.29], [-1.41, 4.24, 28.73], [-1.82, 1.93, 27.07], [2.59, 3.6, 40.82], [-11.65, 7.56, 39.26], [-9.36, 8.33, 36.83], [-9.79, 5.95, 35.27], [-11.64, 7.54, 32.92], [-9.34, 8.34, 31.36], [2.85, 3.6, 28.75], [-11.78, 7.43, 27.62], [-7.09, 9.15, 40.82], [-7.52, 6.77, 39.26], [-5.22, 7.54, 36.83], [-5.66, 5.16, 35.27], [-7.51, 6.75, 32.92], [-5.22, 7.55, 31.37], [-7.08, 9.25, 28.63], [-7.47, 6.69, 27.35], [-9.81, 5.98, 40.82], [-4.79, 9.94, 39.26], [-7.95, 4.37, 36.83], [-2.93, 8.33, 35.27], [-4.78, 9.92, 32.92], [-7.94, 4.35, 31.35], [-9.75, 5.94, 28.98], [-4.65, 10.03, 27.22], [-5.68, 5.18, 40.82], [-0.66, 9.15, 39.26], [-3.82, 3.57, 36.83], [1.2, 7.54, 35.27], [-0.65, 9.13, 32.92], [-3.81, 3.56, 31.35], [-5.54, 5.22, 28.94], [-0.46, 9.06, 27.64], [-2.95, 8.36, 40.82], [-3.38, 5.98, 39.26], [-1.09, 6.75, 36.83], [-1.52, 4.37, 35.27], [-3.38, 5.95, 32.92], [-1.05, 6.74, 31.32], [-2.94, 8.26, 28.77], [-3.28, 5.84, 27.23]], "largest_force_eV_per_A": 0.012}, "notes_on_the_results": {"warnings": ["Sb has few states at its Fermi level, which its faces, strain or doping can therefore move, and it's calculated without spin–orbit coupling."]}, "run_times": ["structure search with the learned potential PET-MAD and D3 (235 atoms): 878 s on 16 vCPUs (AMD EPYC).", "r²SCAN+rVV10 potentials and edges of a bulk crystal in our DFT code (19 atoms): 6 s on 16 vCPUs (Intel Xeon).", "HSE06 band edges of a bulk crystal in our DFT code (19 atoms): 8 s on 60 vCPUs (AMD EPYC).", "r²SCAN+rVV10 relaxation of a slab in our DFT code, 7 runs (64 to 235 atoms): 38 to 2,114 s each on 16 vCPUs (AMD EPYC).", "r²SCAN+rVV10 single point of a slab in our DFT code, 3 runs (235 atoms): 536 to 876 s each on 60 vCPUs (AMD EPYC).", "r²SCAN+rVV10 single point of a slab in our DFT code, 4 runs (64 to 171 atoms): 111 to 382 s each on 16 vCPUs (AMD EPYC, Intel Xeon)."]}